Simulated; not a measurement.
{"formula": "Cs3Ge2Br9", "space_group": "P3m1", "property": "band gap", "method": {"name": "HSE06, without phonons or spin–orbit coupling, but for the values that name the coupling", "program": "dft", "known_error": "In our tests on 31 oxides and halides of Zn, Cd, Ga, In, Ge, Sn or Sb, HSE06's gap was nearly always narrower than the measured one, by 0.55 eV on average."}, "structure": {"cell": {"a": 7.578, "c": 9.405}, "sites": [["Cs", "1a", 0, 0, 0], ["Cs", "1b", "1/3", "2/3", 0.3316], ["Cs", "1c", "2/3", "1/3", 0.6627], ["Ge", "1a", 0, 0, 0.4633], ["Ge", "1b", "1/3", "2/3", 0.8417], ["Br", "3d", 0.1765, 0.8235, 0.6826], ["Br", "3d", 0.4901, 0.5099, 0.9903], ["Br", "3d", 0.8366, 0.1634, 0.3287]], "relaxed_in": "r²SCAN+rVV10", "starting_structure": "a guess, made by putting other elements into another crystal's structure, and relaxing or resizing it with learned potentials"}, "values": {"band_gap_eV": 1.17, "gap_type": "indirect", "valence_top_at": "H", "conduction_bottom_at": "A", "least_direct_gap_eV": 1.5, "least_direct_gap_at": "H", "band_gap_with_spin_orbit_eV": 1.17}, "ground_state": {"method": "r²SCAN+rVV10", "program": "dft", "energy_above_hull_meV_per_atom": 0, "band_gap_eV": 0.79, "magnetic_order": "none"}, "notes_on_the_results": {"notes": ["Spin–orbit coupling doesn't change the gap in r²SCAN on this structure, and so is taken not to change HSE06's."]}, "run_times": {"this_property": ["HSE06 single point with band energies (14 atoms, 36 k-points, bands at 3 k-points): 68 s on 16 vCPUs (Intel Xeon).", "r²SCAN single point, 2 runs (14 atoms): 10 s (18 k-points) and 23 s (100 k-points) on 4 vCPUs (Intel Xeon).", "r²SCAN single point with band energies (14 atoms, 4×4×4 k-mesh, bands at 39 k-points): 23 s on 16 vCPUs (Intel Xeon).", "r²SCAN single point with band energies (14 atoms, 4×4×4 k-mesh, bands at 12 k-points): 29 s on 4 vCPUs (Intel Xeon).", "r²SCAN+SOC single point with band energies (14 atoms, 36 k-points, with a search for the band edges over many further k-points): 78 s on 16 vCPUs (Intel Xeon).", "Together these used 49 vCPU-minutes.", "Of these, the runs added for a study of the band edges with spin–orbit coupling (methods run: r²SCAN, r²SCAN+SOC) used 31 vCPU-minutes.", "A calculation may also rest on runs that weren't added for it."]}}